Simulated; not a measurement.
{"formula": "YIrAl11", "space_group": "C2/m", "property": "Bader charges", "method": {"name": "r²SCAN, with Bader's analysis of the density", "program": "our DFT code", "known_error": "In our tests on over 100 crystals, our DFT code's and VASP's mean charges of an element differed by 0.01 e in the median, and by about 0.3 e at most, in perchlorates, where our DFT code's match a calculation with all the electrons."}, "notes": ["Sites are numbered by element in the order of the structure's list, and are given only where an element's atoms differ by 0.05 e or more.", "A Bader charge is not an oxidation state: in a salt it's usually smaller, and in an alloy it also counts how the atoms share the space.", "Our own script averages the atoms' charges, and gives any maximum of the density on a bond between two like atoms of a non-metal or metalloid to those atoms.", "Electrons between the atoms, as in an electride, count as an atom's unless the density has a maximum there.", "The values leave out spin–orbit coupling."], "structure": {"cell": {"a": 5.169, "b": 12.592, "c": 7.09, "beta": 110.33}, "sites": [["Y", "2a", 0, 0, 0], ["Ir", "2d", 0, 0.5, 0.5], ["Al", "2c", 0, 0, 0.5], ["Al", "4e", 0.25, 0.25, 0], ["Al", "8j", 0.1086, 0.3913, 0.2247], ["Al", "8j", 0.1816, 0.1745, 0.3578]], "relaxed_in": "r²SCAN", "starting_structure": "a guess, made by putting other elements into a known structure and scaling its cell"}, "values": {"mean_charges_e": {"Y": 1.57, "Ir": -5.34, "Al": 0.34}, "charges_of_unlike_sites_e": {"Al1": 1.08, "Al2": -0.21, "Al3": 0.29, "Al4": 0.49}, "mean_basin_volumes_Å3": {"Y": 16.5, "Ir": 39.0, "Al": 14.6}}, "ground_state": {"method": "r²SCAN", "program": "our DFT code", "energy_above_hull_meV_per_atom": 75, "magnetic_order": "none"}, "run_times": {"this_property": ["Our DFT code, r²SCAN single point with Bader charges (13 atoms, 450 k-points): 26 s on 16 vCPUs (AMD EPYC)."]}}